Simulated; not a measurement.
{"formula": "Sr2RuRh3Si4", "space_group": "P-4m2", "property": "orbital make-up of the electronic states", "method": {"name": "r²SCAN, with Löwdin's projections of the states", "program": "our DFT code", "known_error": "In our tests on 61 crystals, our DFT code and VASP agreed within 0.05 eV on a centre and 1 point on a share nine times in ten, but another choice of orbitals often changes a share by 10 to 60% of itself, and typically moves a centre by 0.1 eV, or by 0.3 for an early metal's d and 0.7 for a metal's p."}, "notes": ["Our DFT code projects the states on free atoms' orbitals, made orthogonal by Löwdin's method, and our own script averages over energy, so counts and shares are approximate.", "A shell's centre is the mean energy of the middle 80% of its filled states, over all its element's atoms, and its marks are the means around their 10% and 90% points. Its count includes its share of the bonds, so a formally empty shell has one too.", "Energies are from the Fermi level, and states are counted down to −12 eV, or −17 for Si 3p. A shell may have gaps between its marks, so its centre is a mean and needn't be a level. Weight in a distant band can pull a mark far out, and the centre too.", "Densities of states are of both spins, and are converged to about 5%, except beside narrow peaks and in dips. Those at the Fermi level are averaged over about 0.1 eV, so beside a steep edge they take in its tail.", "The rest of the states lies in shells that aren't named, such as most elements' outer s, or in no orbital, as between the atoms. Most metals' empty p shells aren't projected on, so their neighbours' counts and shares take in part of that weight.", "The empty d shell of Sr is projected on for the shares, and not for the counts.", "The d shell of Sr is wide enough to take in part of the neighbours' states, so its weight at the Fermi level can be too high."], "structure": {"cell": {"a": 4.145, "c": 10.523}, "sites": [["Sr", "2g", 0, 0.5, 0.2475], ["Ru", "1a", 0, 0, 0], ["Rh", "1b", 0.5, 0.5, 0], ["Rh", "1c", 0.5, 0.5, 0.5], ["Rh", "1d", 0, 0, 0.5], ["Si", "2g", 0, 0.5, 0.613], ["Si", "2g", 0, 0.5, 0.8924]], "relaxed_in": "r²SCAN", "starting_structure": "a guess, made by putting other elements into another crystal's structure, and relaxing or resizing it with learned potentials"}, "values": {"filled_shells": {"Ru 4d": {"electrons_per_atom": 7.7, "centre_eV": -2.53, "lower_mark_eV": -5.1, "upper_mark_eV": -0.9}, "Rh 4d": {"electrons_per_atom": 8.5, "centre_eV": -3.28, "lower_mark_eV": -5.4, "upper_mark_eV": -1.6}, "Si 3p": {"electrons_per_atom": 2.9, "centre_eV": -3.45, "lower_mark_eV": -5.5, "upper_mark_eV": -0.9}}, "states_at_the_fermi_level_per_eV_per_atom": 0.3, "mean_states_per_eV_per_atom_in_ranges_from_the_fermi_level": {"−1.5 to 0 eV": 0.44, "−0.3 to 0 eV": 0.33, "0 to 0.3 eV": 0.28, "0 to 1.5 eV": 0.44}, "shares_at_the_fermi_level_percent": {"Si 3p": 31, "Rh 4d": 22, "Sr 4d": 17, "Ru 4d": 16, "the rest": 15}, "states_at_the_fermi_level_per_eV_per_atom_of_its_element": {"Sr 4d": 0.26, "Ru 4d": 0.49, "Rh 4d": 0.22, "Si 3p": 0.23}}, "ground_state": {"method": "r²SCAN", "program": "our DFT code", "energy_above_hull_meV_per_atom": 0, "magnetic_order": "none"}, "notes_on_the_results": {"notes": ["Within 1.5 eV of the Fermi level the density of states, per eV and atom and averaged over about 0.1 eV, is highest (0.67) at −1.30 eV. Within 1.5 eV of the Fermi level it is lowest (0.27) at +0.20 eV."]}, "run_times": {"this_property": ["Our DFT code, r²SCAN single point with density of states, 2 runs (10 atoms, 324 k-points, 1,792-point k-mesh for the density of states): 28 s each on 16 vCPUs (AMD EPYC).", "Of these, the runs added for the analysis of the shells (methods run: r²SCAN) used 7.5 vCPU-minutes.", "Of these, the runs added for the analysis of the Fermi level (methods run: r²SCAN) used 7.5 vCPU-minutes.", "A calculation may also rest on runs that weren't added for it."]}}